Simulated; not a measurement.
{"formula": "Gd(SeO4)F", "space_group": "Pnma", "property": "magnetic ordering temperature, exchange couplings and magnons", "method": {"name": "r²SCAN fit to collinear orders' energies, with a classical Monte Carlo", "program": "The DFT code and UppASD 6.0.2", "known_error": "Our tests had too few crystals with such spins to give its error."}, "notes": ["These values belong to the calculated collinear order, which may well not be the real one, and another order would have others.", "The couplings are from the energies of collinear orders, with the relaxed crystal held. 15 runs were made, in cells of up to 56 atoms. The k-meshes have 12 to 24 points.", "The magnons are from linear spin-wave theory without anisotropy.", "The Curie–Weiss temperature is much rougher than an ordering temperature, and can have the wrong sign where couplings compete.", "A coupling's neighbours are the number of such pairs that an atom of its first site has, on average.", "With the same couplings, quantum spins S would have mean-field and Curie–Weiss temperatures (S + 1)/S times as large as these classical ones.", "The model leaves out the spins' dipolar energy, which matters where they order at a few kelvin.", "The remaining notes are on the crystal's structure and ground state.", "The gap in r²SCAN is typically 20 to 30% too narrow, by our tests.", "r²SCAN can choose the wrong magnetic order, or give one to a crystal that really has none."], "caution": "The crystal's structure or ground state is in some doubt; see the notes after the results.", "values": {"neel_temperature_K": 0.71, "mean_field_temperature_K": 1.4, "curie_weiss_temperature_K": -0.85, "model_keeps_the_order": true, "magnon_bandwidth_meV": 0.13, "fastest_magnon_speed_km_per_s": 0.054, "slowest_magnon_speed_km_per_s": 0.02, "mean_spins_with_what_they_induce_μB": {"Gd": 7.0}, "chief_couplings": [{"pair": "Gd–Gd", "distance_Å": 4.22, "neighbours": 2, "spins": "parallel", "J_meV": 0.04}, {"pair": "Gd–Gd", "distance_Å": 4.47, "neighbours": 2, "spins": "opposed", "J_meV": -0.15}, {"pair": "Gd–Gd", "distance_Å": 5.95, "neighbours": 2, "spins": "parallel", "J_meV": -0.01}]}, "structure": {"cell": {"a": 8.549, "b": 7.224, "c": 6.718}, "sites": [["Gd", "4c", 0.045, 0.25, 0.1524], ["Se", "4c", 0.4016, 0.25, 0.8137], ["O", "4c", 0.0264, 0.25, 0.5034], ["O", "4c", 0.2208, 0.25, 0.8851], ["O", "8d", 0.0665, 0.574, 0.1607], ["F", "4c", 0.2885, 0.25, 0.2886]], "relaxed_in": "r²SCAN", "starting_structure": "a guess, made by putting other elements into another crystal's structure, and relaxing or resizing it with learned potentials"}, "ground_state": {"method": "r²SCAN", "program": "dft", "energy_above_hull_meV_per_atom": 0, "magnetic_order": "antiferromagnetic", "kind_of_order_is_decided_in_this_method": false}, "notes_on_the_results": {"notes": ["They are fitted to E = −Σ J e·e over pairs of unit vectors, so a positive J favours parallel spins. There are 7 couplings, out to 7.1 Å, which take in those of longer bonds. Of the couplings, 4 are too small to tell from none, and taken as none. The fit misses the energies by 0.01 meV per spin, where those energies span 0.36 meV per spin.", "All of one atom's couplings add up to: Gd +0.36 meV. In such a sum each counts as positive where it favours this order. In the model, parallel spins lie 0.29 meV per spin above this order, with the structure held.", "In the model this order is stable against every small turn, so no spiral, canting or other order lies lower.", "The remaining notes are on the crystal's structure and ground state.", "The magnetic order is undecided, since the lowest states are too close to rank with confidence."]}, "run_times": {"this_property": ["r²SCAN single point, 12 runs (spin-polarised): from 14 s (28 atoms, 24 k-points) to 37 s (56 atoms, 12 k-points) on 16 vCPUs (Intel Xeon), summing to 5.3 min.", "r²SCAN single point, 3 runs (28 atoms, 24 k-points, spin-polarised): 59 to 92 s each on 4 vCPUs (Intel Xeon), summing to 3.8 min.", "UppASD, classical Heisenberg Monte Carlo temperature scan with the model's ground state and spin waves (4 spins and 12 couplings per cell, supercells of some thousands of spins): 13 s on 16 vCPUs (Intel Xeon).", "Together these used 1.7 vCPU-hours."]}}